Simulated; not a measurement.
{"property": "nucleation of a metal on a surface: a small cluster, flat against heaped", "metal": "Pd", "atoms": 6, "substrate": "Al(111)", "series": ["Pd clusters on Al(111), by the number of atoms", "Clusters of 6 atoms on Al(111), by the metal", "Clusters of 6 Pd atoms, by the substrate"], "slab": "The slab was cut from the bulk crystal, and its lowest 32 atoms are held. Its cell has 64 atoms.", "method": "Plane-wave PAW DFT, with a dipole correction, a 3×3 k-mesh and 0.15 eV of Gaussian smearing, from which the energies are extrapolated to none. r²SCAN+rVV10 (cutoff 450 eV) chose the structures. RPBE (420 eV) and PBEsol (420 eV) relaxed those again wherever they give a value, with no wider search. Each of these has its own lattice constant. In the DFT code each final energy had a search for lower electronic states with collinear spins, which doesn't try every magnetic order. There is no spin–orbit, zero-point or thermal term, and no vibrations were calculated. The free atom is in each method's lowest state, which needn't be the real atom's.", "search": "The learned potentials PET-MAD-S v1.6.0 and PET-OMat-S v1.0.0 (with D3) relaxed 200 random, grown and altered starts, and any that split or came within 4.3 Å of its periodic image was dropped. r²SCAN+rVV10 at 450 eV on a 2×2 k-mesh shifted off Γ began to relax 18 of their low structures, and went on with 8, of which 5 had the full settings. A potential also chose some of the relaxations' steps, but every structure here ends on DFT's own forces (at most 0.06 eV/Å, or 0.08 in the other relaxed methods).", "definitions": "A cluster is heaped if an atom sits on top of others, or stands over 1.2 Å above one and clearly further from the slab, so an upright one counts. Any other is called flat, and can be tilted, puckered or even three-dimensional. Either may be a saddle. One under which a bond of the slab has parted counts apart, as reacted. Reactions, alloying and defects weren't searched for. But for their difference, the energies are of the lower of flat and heaped, and a positive binding is a gain.", "known_errors": "This method missed our own marks against measurements. In r²SCAN+rVV10, dimers' binding on metals had a median error of 47% (0.09 eV; always guessing the measured median gives 34%), too strong in 6 of 14, with the right sign in 10 of 11 changes over 0.1 eV. Lone atoms' binding, nearly all on metals, had a median error of 26% (0.53 eV; always guessing the measured median gives 15%), too strong in 21 of 26, with the right sign in 48 of 62 changes over 0.1 eV. Whether the flat cluster of six is the lower gave the observed wetting in 50 of 59 pairs, and wrongly said 'wets' in 9 and 'does not wet' in 0, while guessing that metals alone are wetted gets 50. No nitride, silica or passivated face was among these. A search of twice the effort from another seed, on 25 random pairs of this sort, ended over 0.1 eV lower for 8 of 129 structures and as much higher for 1 (by at most 1.2 eV, or 11% of that one's binding against free atoms). It found 6 forms that the first hadn't, and missed 3. With a denser mesh (and a metal one layer thicker) or a wider sheet, the binding per atom of 12 clusters of four against free atoms moved by at most 0.09 eV (2%). Heaped less flat moved by at most 0.11 eV (10% of its mean size), but for one case whose new search missed the lowest heap, by 2.0 eV.", "doubts": ["Bulk Pd is magnetic in r²SCAN+rVV10 and RPBE, which the real metal isn't.", "Some of these results are doubtful; see the notes after them."], "energies_eV": {"heaped less flat, for the whole cluster (positive if flat is lower)": {"r²SCAN+rVV10": 1.46, "RPBE": 1.38, "PBEsol": 1.51}, "binding per atom, against lone adatoms": {"r²SCAN+rVV10": 0.24, "RPBE": 0.09, "PBEsol": 0.25}, "binding of the last atom, against a lone adatom": {"r²SCAN+rVV10": 0.36, "RPBE": 0.14, "PBEsol": 0.37}, "energy per atom over the bulk metal": {"r²SCAN+rVV10": -0.39, "RPBE": -0.71, "PBEsol": -0.48}, "binding per atom, against free atoms": {"r²SCAN+rVV10": 4.83, "RPBE": 3.8, "PBEsol": 4.92}, "binding against two clusters, of 4 and 2 atoms": {"r²SCAN+rVV10": 0.51, "RPBE": 0.18, "PBEsol": 0.51}, "binding against two clusters, of 3 and 3 atoms": {"r²SCAN+rVV10": 0.51, "RPBE": 0.15, "PBEsol": 0.48}}, "agreement_on_the_sign": {"heaped less flat, for the whole cluster (positive if flat is lower)": "all 3 methods agree", "binding per atom, against lone adatoms": "all 3 methods agree"}, "reacted_over_the_lowest_intact_in_r²SCAN+rVV10_eV": -1.79, "structures_in_r²SCAN+rVV10": {"surface_cell_ang": [[11.28, 0.0], [5.64, 9.77]], "flat": {"shape": "planar", "raised_atoms": 0, "distances_between_neighbours_ang": [2.8, 2.8, 2.8, 2.8, 2.8, 2.8, 2.83, 2.83, 2.83], "each_atom's_nearest_in_the_slab_ang": ["Al 2.45, Al 2.45, Al 2.45", "Al 2.45, Al 2.45, Al 2.45", "Al 2.45, Al 2.45, Al 2.45", "Al 2.41, Al 2.41, Al 2.41", "Al 2.41, Al 2.41, Al 2.41", "Al 2.41, Al 2.41, Al 2.41"], "heights_over_the_clean_slab's_highest_atom_but_H_ang": [1.78, 1.78, 1.78, 1.72, 1.72, 1.72], "largest_move_of_a_slab_atom_but_H_ang": 0.13, "atoms'_Hirshfeld_moments_muB": [0.0, 0.0, 0.0, 0.0, 0.0, 0.0], "moment_of_the_cell_muB": 0.0, "work_function_eV": 4.18, "binding_within_the_cluster_lifted_off_and_frozen_eV": 9.28, "binding_of_that_frozen_cluster_to_the_slab_eV": 19.69, "distance_to_its_periodic_image_ang": 5.7, "atoms_from_its_middle_ang": ["Pd -1.42 0.82 0.03", "Pd 1.41 0.82 0.03", "Pd 0.00 -1.63 0.03", "Pd -2.80 -1.62 -0.03", "Pd 2.80 -1.61 -0.03", "Pd 0.00 3.23 -0.03"], "nearest_slab_atoms_ang": ["Al 2.93 0.07 -1.75", "Al -1.52 2.50 -1.75", "Al 1.52 2.50 -1.75", "Al -1.41 -2.57 -1.75", "Al -2.93 0.06 -1.75", "Al 1.41 -2.57 -1.75", "Al 0.00 4.94 -1.72", "Al -4.28 -2.47 -1.72", "Al 4.28 -2.47 -1.72", "Al 0.00 0.00 -1.80"]}, "heaped": {"shape": "three-dimensional", "raised_atoms": 1, "distances_between_neighbours_ang": [2.67, 2.67, 2.69, 2.69, 2.82, 2.85, 2.85, 2.86, 2.86, 2.86], "each_atom's_nearest_in_the_slab_ang": ["Al 2.39, Al 2.42, Al 2.47", "Al 2.36, Al 2.44, Al 2.45", "Al 3.95", "Al 2.36, Al 2.44, Al 2.45", "Al 2.39, Al 2.41, Al 2.47", "Al 2.39, Al 2.40, Al 2.40"], "heights_over_the_clean_slab's_highest_atom_but_H_ang": [1.65, 1.73, 3.46, 1.72, 1.65, 1.68], "largest_move_of_a_slab_atom_but_H_ang": 0.22, "atoms'_Hirshfeld_moments_muB": [0.0, 0.0, 0.0, 0.0, 0.0, 0.0], "moment_of_the_cell_muB": 0.0, "work_function_eV": 4.29, "binding_within_the_cluster_lifted_off_and_frozen_eV": 10.95, "binding_of_that_frozen_cluster_to_the_slab_eV": 16.57, "distance_to_its_periodic_image_ang": 6.1, "atoms_from_its_middle_ang": ["Pd -0.06 -1.62 -0.33", "Pd -2.51 -0.18 -0.25", "Pd -0.51 0.30 1.48", "Pd -1.10 2.27 -0.26", "Pd 1.38 0.86 -0.33", "Pd 2.81 -1.62 -0.30"], "nearest_slab_atoms_ang": ["Al 0.08 1.62 -2.20", "Al -1.37 -0.89 -2.19", "Al 1.45 -0.84 -2.12", "Al 4.39 -0.83 -1.93", "Al 2.91 -3.38 -1.93", "Al 2.99 1.66 -1.94", "Al 0.05 -3.42 -1.94", "Al -1.33 4.08 -1.87", "Al -4.20 -0.89 -1.86", "Al -2.83 1.63 -1.87"]}, "reacted": {"shape": "planar", "distances_between_neighbours_ang": [2.71, 2.79, 2.82, 2.9, 3.01], "each_atom's_nearest_in_the_slab_ang": ["Al 2.39, Al 2.43, Al 2.47, Al 2.51", "Al 2.38, Al 2.44, Al 2.49, Al 2.52", "Al 2.41, Al 2.45, Al 2.46, Al 2.59, Al 2.64", "Al 2.39, Al 2.47, Al 2.60, Al 2.63", "Al 2.41, Al 2.48, Al 2.48, Al 2.51, Al 2.58", "Al 2.44, Al 2.53, Al 2.53, Al 2.56, Al 2.59, Al 2.63"], "heights_over_the_clean_slab's_highest_atom_but_H_ang": [1.79, 1.51, 1.13, 1.81, 1.27, 0.78], "slab_bonds_parted": {"Al–Al": 18}, "largest_move_of_a_slab_atom_but_H_ang": 2.4, "atoms'_Hirshfeld_moments_muB": [0.0, 0.0, 0.0, 0.0, 0.0, 0.0], "moment_of_the_cell_muB": 0.0, "work_function_eV": 4.46, "distance_to_its_periodic_image_ang": 4.8, "atoms_from_its_middle_ang": ["Pd -0.33 -0.08 0.41", "Pd 0.87 2.46 0.13", "Pd 3.51 1.63 -0.25", "Pd -3.21 0.23 0.43", "Pd -2.72 -2.38 -0.12", "Pd 1.88 -1.86 -0.60"], "nearest_slab_atoms_ang": ["Al -0.26 3.92 -1.38", "Al -3.79 1.40 -1.57", "Al -1.65 -0.59 -1.52", "Al 5.70 0.90 0.44", "Al -1.56 -4.08 -1.39", "Al -0.31 -2.51 0.47", "Al 1.34 0.54 -1.30", "Al 1.09 -4.09 -1.18", "Al 2.52 3.53 -1.44", "Al 3.94 -0.56 -1.29", "Al -1.59 2.08 0.21", "Al -4.34 -3.75 -1.40", "Al -4.75 -1.16 -1.14", "Al 5.33 3.16 -1.28", "Al 1.34 -2.03 -3.13", "Al 3.92 -3.36 -1.34"]}}, "lone_adatom": {"binding_against_the_free_atom_eV": {"r²SCAN+rVV10": 4.59, "RPBE": 3.71, "PBEsol": 4.67}, "in_r²SCAN+rVV10": {"each_atom's_nearest_in_the_slab_ang": ["Al 2.39, Al 2.39, Al 2.39"], "heights_over_the_clean_slab's_highest_atom_but_H_ang": [1.67], "largest_move_of_a_slab_atom_but_H_ang": 0.11, "atoms'_Hirshfeld_moments_muB": [0.0], "moment_of_the_cell_muB": 0.0, "work_function_eV": 4.04}}, "free_atom's_unpaired_electrons": {"r²SCAN+rVV10": 0.0, "RPBE": 0.0, "PBEsol": 0.0}, "bulk_metal_cohesive_energy_eV": {"r²SCAN+rVV10": 4.44, "RPBE": 3.09, "PBEsol": 4.44}, "clean_slab_in_r²SCAN+rVV10": {"work_function_eV": 4.14}, "other_runs": "Those of the lone adatom, the clean slab and the other references are in this pair's record of two atoms, and each smaller cluster's in its own.", "notes_on_the_results": {"doubts": ["With 4, 5 and 6 Pd a learned potential gave a lower structure that came too near its periodic image, such as an endless chain, so a larger cell may hold a lower and longer shape.", "With 4, 5 and 6 Pd a reacted structure lies lower in r²SCAN+rVV10, so the intact ones that the energies use are only metastable."]}, "run_times": ["search for a cluster's structures on the learned potential PET-MAD-S v1.6.0 (70 atoms): 698 s on 8 vCPUs (AMD EPYC).", "search for a cluster's structures on the learned potential PET-OMat-S v1.0.0 (70 atoms): 380 s on 8 vCPUs (Intel Xeon).", "r²SCAN+rVV10 points of a first look at a cluster (first steps chosen on PET-MAD-S v1.6.0, corrected to them), in the DFT code, 11 runs (70 atoms): 16 to 33 s each on one H100.", "r²SCAN+rVV10 points of a first look at a cluster (first steps chosen on PET-OMat-S v1.0.0, corrected to them), in the DFT code, 7 runs (70 atoms): 14 to 22 s each on one H100.", "r²SCAN+rVV10 points that relax a cluster (first steps chosen on PET-MAD-S v1.6.0, corrected to them), in the DFT code (70 atoms): 30 s on one H100.", "r²SCAN+rVV10 points that relax a cluster (first steps chosen on PET-OMat-S v1.0.0, corrected to them), in the DFT code (70 atoms): 15 s on one H100.", "r²SCAN+rVV10 points that relax a cluster, with the search for lower states (first steps chosen on PET-OMat-S v1.0.0, corrected to them), in the DFT code, 3 runs (70 atoms): 25 to 30 s each on one H100.", "r²SCAN+rVV10 points that relax a cluster, with the search for lower states (first steps chosen on PET-MAD-S v1.6.0, corrected to them), in the DFT code, 2 runs (70 atoms): 27 to 34 s each on one H100.", "RPBE points that relax a cluster, with the search for lower states (first steps chosen on PET-OMat-S v1.0.0, corrected to them), in the DFT code (70 atoms): 20 s on one H100.", "PBEsol points that relax a cluster, with the search for lower states (first steps chosen on PET-OMat-S v1.0.0, corrected to them), in the DFT code (70 atoms): 19 s on one H100.", "r²SCAN+rVV10 single points of a cluster lifted off its slab, with the search for lower states, in the DFT code, 2 runs (6 atoms): 13 to 14 s each on one H100.", "RPBE points that relax a cluster, with the search for lower states (first steps chosen on PET-MAD-S v1.6.0, corrected to them), in the DFT code (70 atoms): 24 s on one H100.", "PBEsol points that relax a cluster, with the search for lower states (first steps chosen on PET-MAD-S v1.6.0, corrected to them), in the DFT code (70 atoms): 26 s on one H100."]}